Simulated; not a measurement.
{"what": "One Ar atom of 25 eV hits a rearranged form of amorphous Si₃N₄ with F and NH, along the normal, as an ion from a plasma would", "aimed_at": "a point 0.1 Å from the middle of the widest gap between the top atoms", "series": "Other records change one of the energy, the projectile, the angle, the aim and the surface.", "method": "Born–Oppenheimer dynamics on r²SCAN forces from plane-wave PAW DFT in VASP, at a cutoff of 400 eV, with the PAW files Si_GW, N_GW_new, H_GW, F_GW_new and Ar_GW, the Γ point, Gaussian smearing of 0.08 eV and no dipole correction. Our script moved the atoms by velocity Verlet, with a varying time step. The slab was relaxed in r²SCAN, to forces of 0.02 eV/Å, and starts at rest, with no thermal or zero-point motion. The Ar arrives as a neutral atom with 25 eV far from the surface, and stands for an ion that has been neutralised on its way in. The atoms at the slab's back are on weak springs, with friction and a mass of at least 16 daltons, so that they take up the shock as a deep solid would. Atoms over 6.1 Å to the side of the first contact have a weaker friction, which takes up what would have spread sideways, unless the projectile has touched them or they're off their sites. Spin-polarised states are tried as atoms come loose. They're also tried every 70 steps while a bond is broken. If a trial's state is lower, and the atom or group that gains the moment is loose, that gets the difference back as motion, having been pulled back by too high a state. Otherwise the difference is lost. Whatever comes clear of the slab is taken out of the cell, and its energy is corrected for the rest of its way by calculating it and the slab apart. The run ends 60 fs after the last atom had 1 eV or was on its way out, or at a limit of time or steps. It goes on for up to 510 fs after the hardest collision while a halogen, or a projectile heavier than He, is driven in and most of the energy is potential, since it may then rebound. If a bond has changed, an atom other than H is over 2 Å from its place, or the slab has gained or lost an atom, it's then relaxed with its back held, which is a sudden quench.", "surface": "The slab was cut from a glass that learned NEP potentials quenched from the melt, and that r²SCAN+rVV10 relaxed to zero stress. Its lower part is held, and the cut bonds there are capped with H. The learned PET-MAD-S 1.6 annealed both the glass and the slab's top, and r²SCAN+rVV10 then chose among several forms. This is one patch of 1.2 nm² of one glass, whose sites differ from each other and from other patches'. Its top has tetrahedra that share an edge, which may be unusually reactive. All that, and any count in its name, describes the surface as it was first made. A further search with nothing added, on learned potentials and then in DFT, found a rearranged form, which is the start here. Its energy against the first, in eV a cell, is -0.44 in r²SCAN+rVV10, -0.82 in RPBE and -0.46 in rev-vdW-DF2. Back bonds broken: 2 Si–N. New ones: 2 Si–N. Pairs of tetrahedra that share an edge, which may be unusually reactive: 6, against 5 at first. A real surface needn't have this form. For this impact it was repeated sideways, to 2 times the area. The cell is Si₆₂N₈₂F₁₀H₃₆, over 233 Å², and 8.8 Å thick. Here only 54 atoms count as its back, and the rest are free.", "known_errors": "This is one trajectory, and no yield or mean. The first collision changes smoothly with the aim and the energy, but what leaves and what damage stays can change wholly with a shift of a few tenths of an Å, as a real surface's vibrations would bring. The surface is undamaged, where one under a plasma is soon disordered. The electrons stay in their ground state, so an ion's neutralisation energy and any heating of the electrons are left out. Along the part of its path that lies no more than 1 Å outside the slab, Lindhard and Scharff's formula puts the projectile's loss to them at 2.0 eV (8% of its energy), which is only a rough guide for so slow an atom, and ignores the slab's gap, which should lessen it. The usual cells' sizes and frictions were tested with the learned potential NEP89 and a ZBL repulsion, on 780 impacts of Ar at 25 to 75 eV on 13 surfaces, against cells of about 800 to 1,500 atoms, which for the amorphous ones were wider but no deeper. The projectile's fate was the same in 97%, and the energy that it kept differed by a mean 0.4% of the impact's. Where either cell lost an atom off its top, both lost as many in about 70%. The counts of broken bonds differed by 28% of their mean. This sort of impact hasn't been checked against measurements.", "doubts": ["Some of these results are doubtful; see the notes after them."], "depths": "Depths count down from the host's top, which is the highest atom of its own elements in the slab at rest, outside any loose molecule, and are negative above that. Bonds are judged by distance.", "first_atoms_near_the_line_of_flight_in_r²SCAN": [{"atom": "H", "depth_Å": 1.72, "off_the_line_by_Å": 0.24, "bonded_to": "1 N", "its_shortest_bond_Å": 1.02, "Bader_charge_e": 0.54}, {"atom": "N", "depth_Å": 2.53, "off_the_line_by_Å": 0.37, "bonded_to": "2 Si and 1 H", "its_shortest_bond_Å": 1.02, "Bader_charge_e": -2.07}, {"atom": "Si", "depth_Å": 2.44, "off_the_line_by_Å": 1.99, "bonded_to": "4 N", "its_shortest_bond_Å": 1.68, "Bader_charge_e": 3.1}, {"atom": "Si", "depth_Å": 3.28, "off_the_line_by_Å": 1.63, "bonded_to": "4 N", "its_shortest_bond_Å": 1.69, "Bader_charge_e": 3.09}], "outcome_in_r²SCAN": "The Ar is reflected, and keeps 2.10 eV (8.4% of its energy). Nothing else leaves within 301 fs. No bond is left broken or new.", "the_trajectory_in_r²SCAN": {"fs": 301, "steps": 322, "the_projectile's_greatest_depth_Å": 2.59, "its_closest_approaches_Å": {"F": 2.24, "H": 1.52, "N": 1.8, "Si": 2.31}, "what_came_clear": [{"what": "Ar", "through": "the top", "clear_after_fs": 242, "kinetic_energy_far_away_eV": 2.1, "degrees_from_the_normal": 13, "turned_by_degrees": 167, "cost_of_the_rest_of_its_way_when_taken_out_eV": 0.02}], "greatest_kinetic_energy_of_one_of_the_slab's_atoms_eV": {"Si": {"in_the_trajectory": 1.41, "from_a_head-on_collision_of_two_free_atoms": 24.24}, "N": {"in_the_trajectory": 8.28, "from_a_head-on_collision_of_two_free_atoms": 19.22}, "F": {"in_the_trajectory": 0.63, "from_a_head-on_collision_of_two_free_atoms": 21.84}, "H": {"in_the_trajectory": 3.6, "from_a_head-on_collision_of_two_free_atoms": 2.4}}, "where_the_energy_is_at_the_end_eV": {"the_motion_of_all_that_left": 2.1, "the_motion_of_all_that_stayed": 4.62, "potential_energy": 5.83, "taken_up_by_friction": 12.98, "lost_by_the_total's_error": -0.54}, "some_steps": {"columns": ["fs", "the projectile's depth, Å", "its kinetic energy, eV", "its nearest atom, Å", "the slab's kinetic energy, eV", "the potential energy, eV"], "rows": [[1.2, -1.22, 25.05, "H 2.95", 0.0, -0.05], [7.1, -0.57, 24.98, "H 2.30", 0.0, 0.03], [13.0, 0.08, 23.88, "H 1.71", 0.06, 1.08], [19.7, 0.75, 17.46, "H 1.62", 2.29, 5.28], [24.3, 1.13, 10.84, "N 1.80", 5.97, 8.23], [27.8, 1.36, 7.09, "N 1.88", 10.01, 7.93], [41.4, 1.94, 3.54, "Si 2.39", 7.88, 13.61], [57.8, 2.41, 2.58, "H 1.83", 5.57, 16.56], [97.6, 2.3, 1.87, "H 2.20", 9.88, 11.49], [144.1, 1.17, 1.53, "H 2.11", 8.19, 10.88], [184.5, -0.01, 2.09, "H 2.42", 8.28, 7.58], [224.0, -1.25, 2.13, "F 3.32", 6.92, 6.94], [264.9, null, null, null, 6.88, 5.05]]}}, "the_hardest_collision": {"about": "The step with the greatest force on the projectile, before anything had left. Its potential energy counts from the slab at rest and the projectile far away, and is a single point in each method on r²SCAN's structures.", "fs": 24.3, "depth_Å": 1.13, "nearest_atom": "N", "distance_Å": 1.8, "r²SCAN_force_eV_per_Å": 19.6, "the_projectile's_kinetic_energy_eV": 10.84, "potential_energy_eV": {"r²SCAN": 8.23, "r²SCAN+rVV10": 8.04, "PBEsol": 7.65, "RPBE": 8.6}, "the_methods'_spread": "0.95 eV, which is 4% of the impact's energy"}, "starting_structure": {"about": "36 atoms at and beneath the first contact, relaxed in r²SCAN. All places are in Cartesian Å, with x and y from the aim, and z from the host's top. The line of flight crosses x = y = 0 at z = -0.82.", "cell": [[-10.136, 10.854, 0.0], [-11.321, -10.854, 0.0], [0.0, 0.0, 22.8]], "r²SCAN_gap_on_these_k-points_eV": 4.48, "atoms": ["F 0.50 -3.67 0.61", "F -3.69 1.07 -0.33", "F 1.72 3.30 -0.37", "H 2.73 -3.18 -0.58", "F 3.74 -0.81 -0.72", "Si -3.80 -2.45 -0.82", "Si 0.56 -3.83 -0.97", "H 3.58 1.31 -0.99", "N 2.22 -3.65 -1.32", "N -2.83 -1.16 -1.51", "Si 2.83 3.46 -1.52", "H 0.22 0.11 -1.72", "N -0.57 -2.75 -1.73", "N 3.59 1.97 -1.76", "Si -3.56 0.39 -1.78", "Si -1.63 -4.07 -1.86", "N -1.96 4.20 -1.93", "Si 4.51 -1.15 -2.09", "Si -0.26 4.19 -2.41", "Si -1.37 -1.44 -2.44", "N -0.35 -0.11 -2.53", "N -2.65 1.51 -2.77", "N 0.04 2.49 -2.86", "Si 2.72 -3.38 -2.95", "Si -3.04 3.24 -2.96", "N 2.13 3.85 -3.03", "N 3.17 -1.68 -3.13", "Si -1.04 1.26 -3.28", "N 1.39 -3.95 -3.86", "Si 1.45 2.42 -3.90", "N -1.98 -1.59 -4.09", "N 2.29 0.93 -4.27", "Si 2.56 -0.78 -4.49", "N -1.15 1.04 -5.01", "Si -2.14 -0.39 -5.32", "N 1.35 -1.65 -5.34"]}, "notes_on_the_results": {"doubts": ["The total energy rose by up to 0.54 eV (2% of the impact's energy)."]}, "run_times": ["r²SCAN relaxation in VASP, 2 runs (190 atoms): 3,212 to 3,741 s each on 32 vCPUs (AMD EPYC, Intel Xeon).", "single points of a free atom or molecule in VASP, in several spin states (r²SCAN) (1 atoms): 32 s on 16 vCPUs (AMD EPYC).", "a leg of a r²SCAN trajectory in VASP, 4 runs (191 atoms): 1,785 to 7,340 s each on 32 vCPUs (AMD EPYC, Intel Xeon).", "single points in VASP (r²SCAN, r²SCAN+rVV10, PBEsol, RPBE), 2 runs (190 to 191 atoms): 456 to 513 s each on 32 vCPUs (Intel Xeon).", "single points of a free atom or molecule in VASP, in several spin states (r²SCAN, r²SCAN+rVV10, PBEsol, RPBE) (1 atoms): 54 s on 16 vCPUs (AMD EPYC).", "r²SCAN single point in VASP, with Bader's charges by critic2 (190 atoms): 361 s on 32 vCPUs (AMD EPYC)."]}